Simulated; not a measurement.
{"series": "Wet etching by HF₂⁻ with NH₄⁺, with 3 further water molecules: Si–NHSiH₃, with OH or F on the centre", "what_changes": "the number of F groups on the centre", "about": "These values are gathered from the members' own records, and the series may have further members that aren't given here. A pair of members is compared in the methods that have both. The methods disagree on it if two put it in opposite orders, each by more than any stated margin, and it's otherwise too close to tell if one is within that margin. Signs are counted likewise. A percentage is null where the mean size is within the margin. Agreement between methods doesn't show that they're right.", "quantities": [{"quantity": "the free-energy barrier at 25 °C, in kJ/mol, as the largest rise from the separate reactants, their complex or an intermediate", "methods_and_checks": ["Each cluster is a free molecule, whose name gives the bond that breaks after a dash, or as atoms 1 and 2 of its SMILES, and one step's rate isn't a film's etch rate. The functionals' values are def2-TZVPD single points by PySCF 2.15.1, in SMD water unless another continuum is named, on B3LYP-D4's structures, which a learned potential proposed, and with B3LYP-D4's vibrations. Any CCSD(T) is Psi4 1.11's DLPNO, with MP2's correction to the basis limit and ωB97M-V's solvation. The separate reactants are the cluster alone, and the etchant with its waters, each at 1 mol/L but for water, which is pure. Every method's barrier is along the path whose top is the lowest found by ωB97M-V, though it may start from a minimum beside that path, and every method's highest free energy is on that same path, which needn't be the lowest by the other methods. These calculations missed their check against measurements. ωB97M-V's barriers are 13 kJ/mol (17%) off on average for molecules in water, and order 49 of 53 clearly different pairs rightly, but its differences are about as far off as the measured ones are large. Against films' etch rates it's 27 kJ/mol (30%) off for Si, Ge and their compounds, and 44 (54%) too low for metals' oxides. It orders only 24 of 35 clear pairs of films rightly, and wrongly makes nitride faster than silica in dilute HF, and Ge slower than Si in H₂O₂.", "The etchant's parts start together, and the cost of bringing them together from a dilute bath is left out."], "members": [{"member": "Si(OH)₃–NHSiH₃", "note": "Associative. Its zero leaves out the coming together of HF₂⁻ and NH₄⁺ from a dilute bath, whose free energy is +11 kJ/mol by ωB97M-V at 1 mol/L, from three waters round each.", "ωB97M-V": 47.5, "PBE0-D3(BJ)": 52.5, "r²SCAN-D4": 47.1, "LC-ωPBE-D3(BJ)": 54.0, "ωB97M-V in C-PCM": 52.3}, {"member": "Si(OH)₂F–NHSiH₃", "note": "Associative. Its zero leaves out the coming together of HF₂⁻ and NH₄⁺ from a dilute bath, whose free energy is +11 kJ/mol by ωB97M-V at 1 mol/L, from three waters round each.", "ωB97M-V": 42.2, "PBE0-D3(BJ)": 44.0, "r²SCAN-D4": 31.4, "LC-ωPBE-D3(BJ)": 45.8, "ωB97M-V in C-PCM": 51.4}, {"member": "Si(OH)F₂–NHSiH₃", "note": "Associative. Its zero leaves out the coming together of HF₂⁻ and NH₄⁺ from a dilute bath, whose free energy is +11 kJ/mol by ωB97M-V at 1 mol/L, from three waters round each.", "ωB97M-V": 26.8, "PBE0-D3(BJ)": 33.7, "r²SCAN-D4": 26.6, "LC-ωPBE-D3(BJ)": 33.9, "ωB97M-V in C-PCM": 30.6}, {"member": "SiF₃–NHSiH₃", "note": "Associative. Its zero leaves out the coming together of HF₂⁻ and NH₄⁺ from a dilute bath, whose free energy is +11 kJ/mol by ωB97M-V at 1 mol/L, from three waters round each. Its record lists a doubt.", "ωB97M-V": 33.6, "PBE0-D3(BJ)": 32.1, "r²SCAN-D4": 34.2, "LC-ωPBE-D3(BJ)": 37.6, "ωB97M-V in C-PCM": 37.5}], "agreement": {"margin": 4.0, "all methods": {"on_each_member's_sign": {"agree": 4, "disagree": 0}, "on_each_pair's_order": {"agree": 3, "disagree": 0, "too_close_to_tell": 3}}, "PBE0-D3(BJ) against ωB97M-V": {"on_each_member's_sign": {"agree": 4, "disagree": 0}, "on_each_pair's_order": {"agree": 5, "disagree": 0, "too_close_to_tell": 1}, "mean_difference": 3.05, "mean_absolute_difference_as_percent_of_the_mean_size": 10.1, "mean_absolute_difference_in_changes_between_members_as_percent_of_their_mean_size": 40.2}, "r²SCAN-D4 against ωB97M-V": {"on_each_member's_sign": {"agree": 4, "disagree": 0}, "on_each_pair's_order": {"agree": 5, "disagree": 0, "too_close_to_tell": 1}, "mean_difference": -2.7, "mean_absolute_difference_as_percent_of_the_mean_size": 8.0, "mean_absolute_difference_in_changes_between_members_as_percent_of_their_mean_size": 48.7}, "LC-ωPBE-D3(BJ) against ωB97M-V": {"on_each_member's_sign": {"agree": 4, "disagree": 0}, "on_each_pair's_order": {"agree": 5, "disagree": 0, "too_close_to_tell": 1}, "mean_difference": 5.3, "mean_absolute_difference_as_percent_of_the_mean_size": 14.1, "mean_absolute_difference_in_changes_between_members_as_percent_of_their_mean_size": 18.4}, "ωB97M-V in C-PCM against ωB97M-V": {"on_each_member's_sign": {"agree": 4, "disagree": 0}, "on_each_pair's_order": {"agree": 5, "disagree": 0, "too_close_to_tell": 1}, "mean_difference": 5.42, "mean_absolute_difference_as_percent_of_the_mean_size": 14.5, "mean_absolute_difference_in_changes_between_members_as_percent_of_their_mean_size": 24.2}}}, {"quantity": "the path's highest free energy above the separate reactants at 25 °C, in kJ/mol", "methods_and_checks": ["Each cluster is a free molecule, whose name gives the bond that breaks after a dash, or as atoms 1 and 2 of its SMILES, and one step's rate isn't a film's etch rate. The functionals' values are def2-TZVPD single points by PySCF 2.15.1, in SMD water unless another continuum is named, on B3LYP-D4's structures, which a learned potential proposed, and with B3LYP-D4's vibrations. Any CCSD(T) is Psi4 1.11's DLPNO, with MP2's correction to the basis limit and ωB97M-V's solvation. The separate reactants are the cluster alone, and the etchant with its waters, each at 1 mol/L but for water, which is pure. Every method's barrier is along the path whose top is the lowest found by ωB97M-V, though it may start from a minimum beside that path, and every method's highest free energy is on that same path, which needn't be the lowest by the other methods. These calculations missed their check against measurements. ωB97M-V's barriers are 13 kJ/mol (17%) off on average for molecules in water, and order 49 of 53 clearly different pairs rightly, but its differences are about as far off as the measured ones are large. Against films' etch rates it's 27 kJ/mol (30%) off for Si, Ge and their compounds, and 44 (54%) too low for metals' oxides. It orders only 24 of 35 clear pairs of films rightly, and wrongly makes nitride faster than silica in dilute HF, and Ge slower than Si in H₂O₂.", "The etchant's parts start together, and the cost of bringing them together from a dilute bath is left out."], "members": [{"member": "Si(OH)₃–NHSiH₃", "ωB97M-V": 47.5, "PBE0-D3(BJ)": 52.5, "r²SCAN-D4": 47.1, "LC-ωPBE-D3(BJ)": 54.0, "ωB97M-V in C-PCM": 52.3}, {"member": "Si(OH)₂F–NHSiH₃", "ωB97M-V": 42.2, "PBE0-D3(BJ)": 44.0, "r²SCAN-D4": 31.4, "LC-ωPBE-D3(BJ)": 45.8, "ωB97M-V in C-PCM": 51.4}, {"member": "Si(OH)F₂–NHSiH₃", "ωB97M-V": 26.8, "PBE0-D3(BJ)": 33.7, "r²SCAN-D4": 26.6, "LC-ωPBE-D3(BJ)": 33.9, "ωB97M-V in C-PCM": 30.6}, {"member": "SiF₃–NHSiH₃", "ωB97M-V": 29.9, "PBE0-D3(BJ)": 27.6, "r²SCAN-D4": 27.4, "LC-ωPBE-D3(BJ)": 27.6, "ωB97M-V in C-PCM": 34.4}], "agreement": {"margin": 4.0, "all methods": {"on_each_member's_sign": {"agree": 4, "disagree": 0}, "on_each_pair's_order": {"agree": 3, "disagree": 0, "too_close_to_tell": 3}}, "PBE0-D3(BJ) against ωB97M-V": {"on_each_member's_sign": {"agree": 4, "disagree": 0}, "on_each_pair's_order": {"agree": 5, "disagree": 0, "too_close_to_tell": 1}, "mean_difference": 2.85, "mean_absolute_difference_as_percent_of_the_mean_size": 10.9, "mean_absolute_difference_in_changes_between_members_as_percent_of_their_mean_size": 41.4}, "r²SCAN-D4 against ωB97M-V": {"on_each_member's_sign": {"agree": 4, "disagree": 0}, "on_each_pair's_order": {"agree": 4, "disagree": 0, "too_close_to_tell": 2}, "mean_difference": -3.48, "mean_absolute_difference_as_percent_of_the_mean_size": 9.5, "mean_absolute_difference_in_changes_between_members_as_percent_of_their_mean_size": 45.6}, "LC-ωPBE-D3(BJ) against ωB97M-V": {"on_each_member's_sign": {"agree": 4, "disagree": 0}, "on_each_pair's_order": {"agree": 5, "disagree": 0, "too_close_to_tell": 1}, "mean_difference": 3.72, "mean_absolute_difference_as_percent_of_the_mean_size": 13.3, "mean_absolute_difference_in_changes_between_members_as_percent_of_their_mean_size": 41.8}, "ωB97M-V in C-PCM against ωB97M-V": {"on_each_member's_sign": {"agree": 4, "disagree": 0}, "on_each_pair's_order": {"agree": 4, "disagree": 0, "too_close_to_tell": 2}, "mean_difference": 5.57, "mean_absolute_difference_as_percent_of_the_mean_size": 15.2, "mean_absolute_difference_in_changes_between_members_as_percent_of_their_mean_size": 22.2}}}]}